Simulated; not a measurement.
{"series": "The wires of TiAl (L10) along [001]", "what_changes": "the diameter, and with it the cross-section's shape and any surplus element", "about": "These values are gathered from the members' own records, and the series may have further members that aren't given here. A pair of members is compared in the methods that have both. The methods disagree on it if two put it in opposite orders, each by more than any stated margin, and it's otherwise too close to tell if one is within that margin. Signs are counted likewise. A percentage is null where the mean size is within the margin. Agreement between methods doesn't show that they're right.", "quantities": [{"quantity": "the ballistic conductance per area along [001], in 1/(fΩ m²)", "methods_and_checks": ["Plane-wave DFT in VASP, for perfect, free-standing cuts through the crystal, relaxed in r²SCAN in their shortest repeat, and scaled to each other method's lattice. Sizes are nominal. The ballistic conductance counts the open channels at 300 K, and isn't a resistivity. It hasn't been checked against measurements."], "members": [{"member": "0.45 nm, of Al2Ti2", "note": "Its planes and directions are indexed in the four-atom, face-centred cell. It has moments in r²SCAN, unlike the bulk in these runs. r²SCAN tends to overestimate a metal's moments, so they may be too large or spurious. In PBEsol the conductance changes by over half within 0.1 eV of the chemical potential, so a small error in the levels would move it much.", "r²SCAN": 0.736, "PBEsol": 0.774, "RPBE": 0.731}, {"member": "0.63 nm, of Al4Ti4", "note": "Its planes and directions are indexed in the four-atom, face-centred cell. It has moments in r²SCAN, unlike the bulk in these runs. r²SCAN tends to overestimate a metal's moments, so they may be too large or spurious.", "r²SCAN": 0.565, "PBEsol": 0.683, "RPBE": 0.628}, {"member": "0.78 nm, of Al6Ti6", "note": "Its planes and directions are indexed in the four-atom, face-centred cell. It has moments in r²SCAN, unlike the bulk in these runs. r²SCAN tends to overestimate a metal's moments, so they may be too large or spurious. In r²SCAN it has a gap, so only thermal carriers conduct, and their number is very unsure, as these functionals usually underestimate gaps. The work function is then counted from within that gap. In PBEsol and RPBE the conductance changes by over half within 0.1 eV of the chemical potential, so a small error in the levels would move it much.", "r²SCAN": 0.0813, "PBEsol": 0.47, "RPBE": 0.307}, {"member": "0.95 nm, of Al9Ti9", "note": "Its planes and directions are indexed in the four-atom, face-centred cell. It has moments in r²SCAN, unlike the bulk in these runs. r²SCAN tends to overestimate a metal's moments, so they may be too large or spurious. In r²SCAN a start from larger moments didn't settle or gave no result. In RPBE two starts ended in different states of the spins. ", "r²SCAN": 0.301, "PBEsol": 0.486, "RPBE": 0.426}, {"member": "1.27 nm, of Al16Ti16", "note": "Its planes and directions are indexed in the four-atom, face-centred cell. It has moments in r²SCAN, unlike the bulk in these runs. r²SCAN tends to overestimate a metal's moments, so they may be too large or spurious.", "r²SCAN": 0.307, "PBEsol": 0.505, "RPBE": 0.48}], "agreement": {"margin": 0.02, "all methods": {"on_each_member's_sign": {"agree": 5, "disagree": 0}, "on_each_pair's_order": {"agree": 8, "disagree": 0, "too_close_to_tell": 2}}, "PBEsol against r²SCAN": {"on_each_member's_sign": {"agree": 5, "disagree": 0}, "on_each_pair's_order": {"agree": 8, "disagree": 0, "too_close_to_tell": 2}, "mean_difference": 0.186, "mean_absolute_difference_as_percent_of_the_mean_size": 46.6, "mean_absolute_difference_in_changes_between_members_as_percent_of_their_mean_size": 49.7}, "RPBE against r²SCAN": {"on_each_member's_sign": {"agree": 5, "disagree": 0}, "on_each_pair's_order": {"agree": 9, "disagree": 0, "too_close_to_tell": 1}, "mean_difference": 0.116, "mean_absolute_difference_as_percent_of_the_mean_size": 29.7, "mean_absolute_difference_in_changes_between_members_as_percent_of_their_mean_size": 36.3}}}, {"quantity": "the excess energy over the bulk and any surplus element, for the nominal surface, in J/m²", "methods_and_checks": ["Plane-wave DFT in VASP, for perfect, free-standing cuts through the crystal, relaxed in r²SCAN in their shortest repeat, and scaled to each other method's lattice. Sizes are nominal. The ballistic conductance counts the open channels at 300 K, and isn't a resistivity. It hasn't been checked against measurements."], "members": [{"member": "0.45 nm, of Al2Ti2", "note": "Its planes and directions are indexed in the four-atom, face-centred cell. It has moments in r²SCAN, unlike the bulk in these runs. r²SCAN tends to overestimate a metal's moments, so they may be too large or spurious. In PBEsol the conductance changes by over half within 0.1 eV of the chemical potential, so a small error in the levels would move it much.", "r²SCAN": 2.05, "PBEsol": 2.16, "RPBE": 1.77}, {"member": "0.63 nm, of Al4Ti4", "note": "Its planes and directions are indexed in the four-atom, face-centred cell. It has moments in r²SCAN, unlike the bulk in these runs. r²SCAN tends to overestimate a metal's moments, so they may be too large or spurious.", "r²SCAN": 2.06, "PBEsol": 2.19, "RPBE": 1.79}, {"member": "0.78 nm, of Al6Ti6", "note": "Its planes and directions are indexed in the four-atom, face-centred cell. It has moments in r²SCAN, unlike the bulk in these runs. r²SCAN tends to overestimate a metal's moments, so they may be too large or spurious. In r²SCAN it has a gap, so only thermal carriers conduct, and their number is very unsure, as these functionals usually underestimate gaps. The work function is then counted from within that gap. In PBEsol and RPBE the conductance changes by over half within 0.1 eV of the chemical potential, so a small error in the levels would move it much.", "r²SCAN": 2.14, "PBEsol": 2.29, "RPBE": 1.89}, {"member": "0.95 nm, of Al9Ti9", "note": "Its planes and directions are indexed in the four-atom, face-centred cell. It has moments in r²SCAN, unlike the bulk in these runs. r²SCAN tends to overestimate a metal's moments, so they may be too large or spurious. In r²SCAN a start from larger moments didn't settle or gave no result. In RPBE two starts ended in different states of the spins. ", "r²SCAN": 2.05, "PBEsol": 2.17, "RPBE": 1.79}, {"member": "1.27 nm, of Al16Ti16", "note": "Its planes and directions are indexed in the four-atom, face-centred cell. It has moments in r²SCAN, unlike the bulk in these runs. r²SCAN tends to overestimate a metal's moments, so they may be too large or spurious.", "r²SCAN": 2.0, "PBEsol": 2.14, "RPBE": 1.76}], "agreement": {"margin": 0.03, "all methods": {"on_each_member's_sign": {"agree": 5, "disagree": 0}, "on_each_pair's_order": {"agree": 4, "disagree": 0, "too_close_to_tell": 6}}, "PBEsol against r²SCAN": {"on_each_member's_sign": {"agree": 5, "disagree": 0}, "on_each_pair's_order": {"agree": 5, "disagree": 0, "too_close_to_tell": 5}, "mean_difference": 0.13, "mean_absolute_difference_as_percent_of_the_mean_size": 6.3, "mean_absolute_difference_in_changes_between_members_as_percent_of_their_mean_size": 34.5}, "RPBE against r²SCAN": {"on_each_member's_sign": {"agree": 5, "disagree": 0}, "on_each_pair's_order": {"agree": 4, "disagree": 0, "too_close_to_tell": 6}, "mean_difference": -0.26, "mean_absolute_difference_as_percent_of_the_mean_size": 12.6, "mean_absolute_difference_in_changes_between_members_as_percent_of_their_mean_size": 34.5}}}]}